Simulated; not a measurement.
{"formula": "Mg6Ir7Al16", "space_group": "Fm-3m", "property": "Bader charges", "method": {"name": "r²SCAN, with Bader's analysis of the density", "program": "our DFT code", "known_error": "In our tests on over 100 crystals, our DFT code's and VASP's mean charges of an element differed by 0.01 e in the median, and by about 0.3 e at most, in perchlorates, where our DFT code's match a calculation with all the electrons."}, "notes": ["Sites are numbered by element in the order of the structure's list, and are given only where an element's atoms differ by 0.05 e or more.", "A Bader charge is not an oxidation state: in a salt it's usually smaller, and in an alloy it also counts how the atoms share the space.", "Our own script averages the atoms' charges, and gives any maximum of the density on a bond between two like atoms of a non-metal or metalloid to those atoms.", "Electrons between the atoms, as in an electride, count as an atom's unless the density has a maximum there.", "The values leave out spin–orbit coupling."], "structure": {"cell": {"a": 12.26}, "sites": [["Mg", "24e", 0.3001, 0, 0], ["Ir", "4a", 0, 0, 0], ["Ir", "24d", 0, 0.25, 0.25], ["Al", "32f", 0.1194, 0.1194, 0.1194], ["Al", "32f", 0.3321, 0.3321, 0.3321]], "relaxed_in": "r²SCAN", "starting_structure": "a guess, made by putting other elements into another crystal's structure, and relaxing or resizing it with learned potentials"}, "values": {"mean_charges_e": {"Mg": 1.54, "Ir": -5.37, "Al": 1.77}, "charges_of_unlike_sites_e": {"Ir1": -4.97, "Ir2": -5.44, "Al1": 1.9, "Al2": 1.65}, "mean_basin_volumes_Å3": {"Mg": 7.3, "Ir": 42.1, "Al": 7.6}}, "ground_state": {"method": "r²SCAN", "program": "our DFT code", "energy_above_hull_meV_per_atom": 0, "magnetic_order": "none"}, "run_times": {"this_property": ["Our DFT code, r²SCAN single point with Bader charges (29 atoms, 6×6×6 k-mesh): 22 s on 16 vCPUs (AMD EPYC)."]}}